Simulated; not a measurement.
{"reaction": "WH2Cp2 + SiH4 → WH(SiH3)Cp2 + H2", "what": "Silylation in the gas: the SiH3 of SiH4 takes the place of H on W, and that leaves with its H.", "abbreviations": {"Cp": "cyclopentadienyl, C5H5"}, "about": "One reaction of two uncharged molecules in the gas. The first is a precursor for atomic layer or chemical vapour deposition, a fragment of one or the product of its earlier exchanges, and the other a co-reactant, etchant, by-product or radical that it may meet. Such reactions run where doses overlap, and are only analogues of those on a surface. The reaction was listed by rule, so the same pair may react faster in another way, and its molecules may never have been made. Each is taken as a monomer, though some, such as BH3 and many of Al's, dimerise. Formulas show which atoms are joined, and no multiple bonds.", "method": {"program": "PySCF 2.15.1, in Gaussian basis sets with density fitting. Elements beyond Kr have scalar-relativistic core potentials, and lighter ones no relativity.", "search": "The learned potential OrbMol-v2 searched each molecule's shapes, conformers and spins. It sought the path from random guesses with the bonds half made, and by drawing the free molecules together, and followed each saddle down on both sides. Isomers of one complex are taken to interconvert freely.", "structures": "The lowest few forms of each molecule and the lowest path's saddles were relaxed in ωB97X-D3(BJ), in def2-TZVP with def2-SVP on C and H. So were that path's intermediates, and the reactants' complex and the deepest one where the potential binds them by over 34 kJ/mol, in one whole spin. That functional also gave the harmonic vibrations (by finite differences), the dipoles, the Mayer bond orders and the Hirshfeld charges, whose free atoms are spherical, spin-restricted Hartree–Fock ones.", "energies": "Single points on those structures in def2-TZVPD, with no counterpoise correction. ωB97M-V is the main method, and each molecule has the spin that is lowest in it. Open shells are unrestricted, and so is a singlet saddle, pair's complex or molecule with a partly filled d shell, where ωB97X-D3(BJ) finds that lower. Those states were tested for stability only in that functional, from which the others start. The d⁰ molecules of Cr, Ru and Os were tested too, unless a doubt says otherwise, but are taken as open shells only where all four functionals prefer that by 8 kJ/mol or more, since exact exchange favours it. Other singlet molecules are restricted and untested. r²SCAN has no exact exchange, and usually puts barriers too low. Spin–orbit coupling is left out, but for the levels of free O, OH and halogen atoms, which are from separate first-order PBE0 runs in our DFT code.", "thermal_terms": "Ideal gases at 1 bar, of rigid rotors with unscaled harmonic vibrations, each in one conformer. The entropy of modes under about 100 cm⁻¹ is damped by Grimme's formula. All the methods share these terms.", "rates": "Transition-state theory from the free reactants over each saddle, with Eckart's tunnelling. That is in series with their meeting, as hard spheres 5 Å across, and with the products' parting, by detailed balance with such a meeting (or for a single product, with its falling apart at kT/h). They're forward rates, in the limit of high pressure, with any complex in a steady state. An error of 10 kJ/mol changes one eightfold at 300 °C. The shared entropies' error can be tenfold too, and isn't in the spread."}, "known_errors": ["Against measurements on small molecules, ωB97M-V missed three of our five marks. Its reaction enthalpies are off by 7 kJ/mol on average (8%) in 27 cases with no transition metal, which passed, and by 20 (24%) in 14 with one, which missed. Its 16 rates of abstraction are off threefold on average, which passed. Its 12 other rates are off twentyfold, and their changes between like cases by 106%, which missed. The worst are its only two of transition metals: Ti(NMe2)4 with NH3 is ten million times too slow, for no known reason, and Fe(CO)4 with H2, which changes spin, 20,000 times too fast. Its 20 activation energies are off by 7 kJ/mol (42%), which missed. In that order CCSD(T), which lacks that Ti case, is off by 6%, 16%, elevenfold, eightfold and 21%. Four more cases have no calculated rate. Nearly all the rates are of silanes and germanes, and none is of Mo, W, Ru, Rh or Ir, nor of an exchange between centres, a silylation, an addition to an oxo or a transfer of O.", "In 47 random cases with a rate, most of them small, a separate search from other random starts gave one over ten times higher in 1 (2%), by 300,000 times, and over ten times lower in 2.", "DFT refines only the potential's lowest saddle for a stage, unless that fails. "], "molecules": {"WH2Cp2": {"spin": "singlet", "reacting_bonds": ["W–H 1.70 Å, order 0.90"], "charges_e": ["W +0.17"], "dipole_D": 1.55, "symmetry_number": 2}, "SiH4": {"spin": "singlet", "reacting_bonds": ["H–Si 1.48 Å, order 0.96"], "dipole_D": 0.0, "symmetry_number": 12}, "WH(SiH3)Cp2": {"spin": "singlet", "reacting_bonds": ["W–Si 2.52 Å, order 0.95"], "charges_e": ["W +0.15"], "dipole_D": 3.85, "symmetry_number": 1}, "H2": {"spin": "singlet", "reacting_bonds": ["H–H 0.76 Å, order 1.00"], "dipole_D": 0.0, "symmetry_number": 2}}, "reaction_enthalpy_at_298_K_kJ_mol": {"ωB97M-V": -20.2, "PW6B95-D3(BJ)": -26.9, "PBE0-D3(BJ)": -26.2, "r²SCAN-D4": -18.3, "range": "8.6 kJ/mol, 38% of their mean size", "signs": "agree"}, "of_which_zero_point_kJ_mol": -8.7, "reaction_entropy_at_298_K_J_mol_K": -23.9, "ωB97M-V_reaction_free_energy_at_1_bar_kJ_mol": {"100 °C": -11.1, "200 °C": -8.9, "300 °C": -7.0, "400 °C": -5.3}, "paths": [{"whole_spin": "singlet", "tries": 208, "path": "The lowest found. A lower one may exist.", "stages": [{"imaginary_mode_cm-1": "1059i", "enthalpy_over_the_free_reactants_at_298_K_kJ_mol": {"ωB97M-V": 209.4, "PW6B95-D3(BJ)": 188.7, "PBE0-D3(BJ)": 180.9, "r²SCAN-D4": 188.2, "range": "28.5 kJ/mol, 15% of their mean size", "signs": "agree"}, "of_which_zero_point_kJ_mol": -0.7, "entropy_at_298_K_J_mol_K": -155.4, "parting": ["W–H 1.84 Å, order 0.45", "H–Si 1.75 Å, order 0.55"], "forming": ["W–Si 2.65 Å, order 0.72", "H–H 1.30 Å, order 0.18"], "other_bonds_between_the_two": ["H–Si 1.77 Å, order 0.25"], "charge_on_the_first_reactants_atoms_e": 0.42, "structure_Å": "W 0.00 0.00 0.00; C 0.39 -0.97 -2.03; H 0.63 -2.03 -2.11; C 1.34 0.10 -1.89; H 2.42 -0.01 -1.84; C 0.62 1.31 -1.84; H 1.06 2.31 -1.74; C -0.77 1.01 -1.91; H -1.58 1.74 -1.89; C -0.92 -0.41 -2.05; H -1.85 -0.96 -2.19; C -0.29 -0.30 2.26; H -1.04 0.25 2.82; C -0.49 -1.56 1.60; H -1.40 -2.15 1.59; C 0.75 -1.92 0.99; H 0.93 -2.82 0.41; C 1.71 -0.90 1.29; H 2.75 -0.88 0.96; C 1.08 0.08 2.09; H 1.54 0.98 2.47; H 0.40 1.57 0.45; H -1.38 1.11 0.51; Si -2.63 -0.11 0.27; H -3.43 0.43 -0.87; H -2.73 -1.60 -0.19; H -3.14 -0.36 1.66; H -2.56 1.56 0.79"}]}], "rates": {"°C": [100, 200, 300, 400], "log10_rate_constant_cm3_per_molecule_and_s": {"ωB97M-V": [-43.5, -37.3, -33.2, -30.2], "PW6B95-D3(BJ)": [-40.6, -35.0, -31.3, -28.6], "PBE0-D3(BJ)": [-39.5, -34.1, -30.6, -28.0], "r²SCAN-D4": [-40.5, -34.9, -31.2, -28.6], "range": [4.0, 3.2, 2.6, 2.2]}, "ωB97M-V_log10_chance_per_collision": [-34.1, -27.9, -23.9, -21.0], "ωB97M-V_limited_at_300_°C_by": "a saddle", "ωB97M-V_tunnelling_factor_at_the_highest_saddle": [2.3, 1.6, 1.4, 1.3]}, "run_times": ["search over shapes, conformers and spins, with the learned potential OrbMol-v2, 3 runs (2 to 23 atoms): 12 to 240 s each on 4 vCPUs (AMD EPYC, Intel Xeon).", "ωB97X-D3(BJ) relaxations and vibrations, and single points in four functionals, in PySCF, 2 runs (23 to 26 atoms): 2,770 to 4,725 s each on 8 vCPUs (AMD EPYC, Intel Xeon).", "ωB97X-D3(BJ) relaxations and vibrations, and single points in four functionals, in PySCF, 2 runs (2 to 5 atoms): 8 to 24 s each on 4 vCPUs (AMD EPYC).", "search over shapes, conformers and spins, with the learned potential OrbMol-v2 (26 atoms): 248 s on 16 vCPUs (AMD EPYC).", "search for a reaction's path, with the learned potential OrbMol-v2, 2 runs (28 atoms): 1,571 to 2,518 s each on 16 vCPUs (AMD EPYC).", "ωB97X-D3(BJ) saddle search and vibrations, and single points in four functionals, in PySCF (28 atoms): 2,733 s on 16 vCPUs (AMD EPYC)."]}